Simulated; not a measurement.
{"property": "local vibrational modes of a defect", "host": "zircon, ZrSiO₄", "formula": "ZrSiO4", "defect": "an interstitial H", "symbol": "H_i", "charge": "-1", "space_group_of_the_host": "I4_1/amd", "series": ["Local modes of an interstitial atom in zircon, ZrSiO₄", "Local modes of H_i in zircon, ZrSiO₄, by charge", "Local modes of H_i(-1) across hosts"], "method": "Every value is calculated by DFT, and not measured, in the plane-wave PAW program VASP 6.6.1, and is in the meta-GGA r²SCAN unless it's under another method's name. The cell has 96 sites, on the lattice of r²SCAN in our DFT code, with one mean-value k-point, a cutoff of 500 eV and the PAW files H_GW, O_GW_new, Si and Zr_sv_GW. Its charge has a uniform background, and its forces no correction for that. Each run began with a rough one in PBEsol, from neutral atoms, whose mismatch in charge can set off a BRMIX warning there. The form and spin that it starts from were the lowest at this charge in HSE06, in a search of many sites, shapes and spins in our DFT code, on an earlier build, in which this charge is stable for some Fermi levels. That leaves out states whose carrier spreads into the host's bands. Such a search misses a lower form in about 4% of cases. r²SCAN relaxed that start, and moved the light atom (H#1) by ±0.02 Å along three axes. The other force constants began as the perfect supercell's in r²SCAN, with guessed springs for new bonds. Those that a local mode needs were then calculated, by further moves along it, until at least 95% of it lay along calculated moves. That analysis is by our own code. To compare methods, the screened hybrid HSE06 and the GGAs PBEsol and RPBE were each set to relax the defect in that cell, and to move it there along the highest of those modes, up to three (only the highest of a degenerate set), allowing for a small change in their shape. All keep that one lattice. Each method's own would change its values. A stretch's anharmonic levels solve Schrödinger's equation on r²SCAN's curve along that mode alone. That leaves out its coupling to bends, rotation and the neighbours' own motion, which matters most for H between two atoms or in a strong hydrogen bond. There is no dispersion term, spin–orbit coupling, temperature or zero-point expansion of the lattice.", "lab_check": "For modes of H, r²SCAN passed a check against 43 measured lines, mostly stretches, in Si, Ge, III–V and II–VI compounds and oxides. Taking the anharmonic fundamental where one is given, it was 3.3% off on average and 12% at worst, and its changes between defects in one host were 15% off, with the right sign in all 61 that were over 3%. Ten of those stretches have only a harmonic value, which was 5% too high on average. With the same anharmonic shifts, HSE06 was about 4% off (mostly too high), PBEsol 6% (mostly too low) and RPBE 3%. Over both H and heavier atoms, 45 isotope shifts were 4.6% off. Most of the measured lines were read in abstracts, reviews and tables, and no mode in a gap of the host's bands was among them.", "known_error": "In 95 defects in oxides, nitrides and other crystals with wide gaps, a cell of about twice this size changed local modes by 0.5% on average and 2.6% at most, but for one that relaxed otherwise. A 2×2×2 k-mesh changed those of about 120 defects by 0.2% on average and 3% at most. Harder PAW files at 950 eV changed 115 defects' modes by 0.5% on average and 7% at most. Moving every atom changed three defects' by at most 0.2%. A mode near a band's edge can count as local in one cell and not in another, and one can be missed if it's weakly localised, above all in a gap, or if it lies mostly on a displaced neighbour. Under 1,000 cm⁻¹ HSE06's values, which come from its forces, are now and then rough. ", "definitions": "A local mode here lies outside the perfect crystal's phonon bands (over 1% above their top, or in a gap and 2.5% clear of them), and has at least 30% of its kinetic energy on the light atoms and their neighbours. The defect's other atoms may have modes of their own, which are given apart, and only where they were calculated and lie over 2% above the bands. The point group is that of the atoms within about 3 Å of the defect, to 0.05 Å. Modes that it makes degenerate are given as one, at their mean, since the cell's shape and its k-points can split them, and can lower the point group too. Wavenumbers are harmonic unless they're called anharmonic, and are for each element's commonest isotope. Whether a mode shows in infrared absorption or Raman scattering isn't calculated. A light atom's force constants and own wavenumbers are with every other atom held, along its three principal axes, and aren't lines of a spectrum. Its quartiles are those of the wavenumbers among which its kinetic energy along that axis is shared once all atoms move. Inside the host's bands these are rough, since they rest mostly on the perfect crystal's force constants, and are no sharp lines. A small v is a vacancy.", "structure_in_r²SCAN": {"shape": "One H lies between the sites, with 2 Si at 1.61 Å.", "point_group": "C2h", "atoms_Å": {"H#1": "0.000 0.000 0.000", "Si#2": "1.457 -0.003 0.690", "Si#3": "-1.458 -0.003 -0.690"}, "largest_force_left_eV/Å": 0.004}, "electrons_in_r²SCAN": {"net_spin_μB": 0, "least_gap_within_one_spin_at_the_k_point_eV": 3.73, "energies_of_other_net_spins_above_it_unrelaxed_eV": {"2 μB": 4.12}}, "top_of_the_host's_phonon_bands_in_r²SCAN": "1104 cm⁻¹, from the force constants of a perfect cell of 180 sites. Those lack the long-range field of the longest longitudinal optical waves, which may lie higher, or in a gap. Without that field a gap among the optical bands can also close, and a mode in it then isn't listed.", "local_modes": [{"r²SCAN_wavenumber_cm⁻¹": 2148, "degeneracy": 1, "lies": "95% above the host's phonon bands", "shares_of_its_kinetic_energy": {"H#1": 0.97}, "moves_for_a_longest_of_1": {"H#1": "0.86 0.00 0.51"}, "changes_of_bonds_with_those_moves": {"H#1–Si#2": -1.0, "H#1–Si#3": 1.0}, "direction_of_H#1's_move": "60° from the c axis", "isotopes_in_r²SCAN": [{"change": "D in place of H at H#1", "wavenumber_cm⁻¹": 1543, "shift_cm⁻¹": -604.9, "ratio_of_H's_to_D's": 1.392}], "anharmonic_in_r²SCAN": {"fundamental_cm⁻¹": "not given, as the stretch pulls on the neighbours too hard for one coordinate to describe it, which makes its harmonic value rough too", "change_in_Si#2–H#1_in_Å_and_energy_in_eV": ["-0.313 1.014", "-0.157 0.225", "0.000 0.000", "0.157 0.224", "0.313 1.013"]}, "by_method_cm⁻¹": {"r²SCAN": 2148, "HSE06": 2156, "PBEsol": 2125, "RPBE": 2139}, "methods'_range_as_%_of_their_mean": 1.4}, {"r²SCAN_wavenumber_cm⁻¹": 1438, "degeneracy": 1, "lies": "30% above the host's phonon bands", "motion": "H#1 moves across its bonds to Si#2 and Si#3: a bend, or wag.", "shares_of_its_kinetic_energy": {"H#1": 0.95}, "moves_for_a_longest_of_1": {"H#1": "-0.50 0.00 0.86"}, "direction_of_H#1's_move": "30° from the c axis", "isotopes_in_r²SCAN": [{"change": "D in place of H at H#1", "no_value": "It then mixes with other modes, or no longer counts as local."}], "by_method_cm⁻¹": {"r²SCAN": 1438, "HSE06": 1430, "PBEsol": 1343, "RPBE": 1388}, "methods'_range_as_%_of_their_mean": 6.8}], "light_atoms_in_r²SCAN": [{"atom": "H#1", "neighbours_Å": {"Si#2": 1.612, "Si#3": 1.613}, "angle_between_them_°": 180, "principal_axes": [{"axis": "-0.86 0.00 -0.51", "force_constant_eV/Å²": 16.7, "own_wavenumber_cm⁻¹": 2120, "quartiles_cm⁻¹": [2150, 2150, 2150]}, {"axis": "-0.51 0.00 0.86", "force_constant_eV/Å²": 7.34, "own_wavenumber_cm⁻¹": 1408, "quartiles_cm⁻¹": [1440, 1440, 1440]}, {"axis": "0.00 -1.00 0.00", "force_constant_eV/Å²": 3.43, "own_wavenumber_cm⁻¹": 962, "quartiles_cm⁻¹": [1010, 1030, 1030]}], "harmonic_zero_point_energy_saved_by_D_meV": 80}], "bonds_by_method_Å": {"mean from H#1 to Si#2 and Si#3": {"r²SCAN": 1.613, "HSE06": 1.613, "PBEsol": 1.622, "RPBE": 1.613}}, "host_crystal": {"primitive_cell_Å": ["3.3114 3.3114 2.9940", "-3.3114 -3.3114 2.9940", "3.3114 -3.3114 -2.9940"], "supercell_matrices": {"96 sites": [[2, 0, 0], [0, 2, 0], [0, 0, 2]]}}, "run_times": ["r²SCAN relaxation, force constants and local modes, in VASP, in the small cell (97 atoms): 2,620 s on 16 vCPUs (AMD EPYC).", "HSE06 relaxation and displacements, in VASP, in the small cell (97 atoms): 4,087 s on 32 vCPUs (AMD EPYC).", "PBEsol relaxation and displacements, in VASP, in the small cell (97 atoms): 593 s on 16 vCPUs (AMD EPYC).", "RPBE relaxation and displacements, in VASP, in the small cell (97 atoms): 713 s on 16 vCPUs (AMD EPYC).", "r²SCAN single point at another spin, in VASP, in the small cell (97 atoms): 445 s on 16 vCPUs (AMD EPYC)."]}